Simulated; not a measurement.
{"formula": "Li2MnSiS4", "space_group": "Pna2_1", "property": "effective masses", "method": {"name": "r²SCAN without spin–orbit coupling or phonons, as the bare bands' conductivity masses, averaged over each edge's carriers at 300 K", "program": "The DFT code and BoltzTraP2 26.3.1", "known_error": "We have no test on magnets or on bands as narrow as its holes', whose masses depend strongly on the functional, and whose real carriers often hop as small polarons."}, "notes": ["A carrier's mass is the harmonic mean over directions.", "The distance to the next band is the least at one k-point, among the states within 0.1 eV of the edge.", "The masses are averaged over magnetic domains.", "The moments are held in their order, which a real crystal may have lost at 300 K. Another order, even of nearly the same energy, can halve or double a heavy mass.", "The remaining notes are on the crystal's structure and ground state.", "r²SCAN can choose the wrong magnetic order, or give one to a crystal that really has none."], "caution": "The crystal's structure or ground state is in some doubt; see the notes after the results.", "values": {"electron_mass_mₑ": 1.9, "electron_masses_by_direction_mₑ": {"along a": 1.1, "along b": 2.2, "along c": 5.6}, "electron_density_of_states_mass_mₑ": 1.9, "effective_density_of_conduction_states_at_300_K_per_cm3": 6.6e+19, "distance_to_the_next_conduction_band_of_its_spin_eV": 0.12, "hole_mass_mₑ": 5.5, "hole_masses_by_direction_mₑ": {"along a": 2.4, "along b": 14, "along c": 20}, "hole_density_of_states_mass_mₑ": 4.6, "effective_density_of_valence_states_at_300_K_per_cm3": 2.5e+20, "distance_to_the_next_valence_band_of_its_spin_eV": 0.0}, "structure": {"cell": {"a": 13.192, "b": 7.808, "c": 6.246}, "sites": [["Li", "4a", 0.0764, 0.2435, 0], ["Li", "4a", 0.1611, 0.999, 0.4941], ["Mn", "4a", 0.1617, 0.49, 0.4926], ["Si", "4a", 0.089, 0.7433, 0.9934], ["S", "4a", 0.0634, 0.2456, 0.6064], ["S", "4a", 0.093, 0.7441, 0.652], ["S", "4a", 0.1625, 0.5171, 0.1055], ["S", "4a", 0.1628, 0.9693, 0.1064]], "relaxed_in": "r²SCAN", "starting_structure": "a guess, made by putting other elements into another crystal's structure, and relaxing or resizing it with learned potentials"}, "ground_state": {"method": "r²SCAN", "program": "dft", "energy_above_hull_meV_per_atom": 0, "magnetic_order": "antiferromagnetic"}, "notes_on_the_results": {"notes": ["The magnetic cell is twice as large as the crystal's primitive cell. That folds the bands, so the next band can be the same one, brought from another wavevector.", "The remaining notes are on the crystal's structure and ground state.", "Without a U, the gap in r²SCAN of a compound with moments on an open d shell can be several times too narrow."]}, "run_times": {"this_property": ["r²SCAN single point with band energies, 7 runs (64 atoms, 32 k-points, spin-polarised): from 67 s (bands at 18 k-points) to 17 min (bands at 160 k-points) on 16 vCPUs, summing to 55 min.", "BoltzTraP2, band interpolation and Boltzmann transport (64 atoms, 36 bands, 287 irreducible k-points): 7 s on 4 vCPUs (AMD EPYC).", "Together these used 15 vCPU-hours."]}}